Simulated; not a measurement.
{"material": "P6₃/mmc Cr₂AlC(0001) on I4/mmm Ca₄Bi₂O(001)", "family": "metals on semiconductors and insulators", "design": {"substrate": "Ca4Bi2O", "film": "Cr2AlC", "fit": 1}, "method": "One abrupt interface between two stoichiometric slabs in vacuum, at 0 K, with the film strained to the substrate. Indices are on the axes of each space group's standard setting. Each crystal was relaxed beforehand in r²SCAN+rVV10 in VASP. The learned potential PET-MAD ranked its faces and endings, and with D3 chose the arrangement, and but for magnetic metals and some other magnets set the film's thinning and inner displacements and each slab's far face, which DFT holds as they are. r²SCAN+rVV10 in our DFT code (PAW, 480 eV, dipole correction) relaxed up to 6 Å on each side of the interface, and the same atoms of each slab alone, for up to three pairs of endings. The values are those of the pair with the highest work of separation less the cost of its two cuts, which is the potential's less what the bare slabs gain in DFT. Band edges are those of the unstrained bulk crystals in HSE06, plus any spin–orbit shift from r²SCAN in VASP, lined up by the atoms' potentials in each slab's middle, and followed to the interface along any field there.", "check_against_measurements": {"summary": "The barriers were compared with published measurements on 249 pairs, whatever face was measured and with a pair's two barriers related by its measured gap, and were 0.45 eV off for electrons and 0.53 for holes (root mean square), with the largest misses on wide gaps. Their differences between two substrates under one metal beat predicting none, though for electrons only narrowly without the gaps of over 5 eV, but those between two metals on one substrate didn't: they were 0.44 eV off against 0.38, though 70% of those measured at 0.2 eV or more had the right sign. The works were compared with those of 62 pairs, mostly from liquid drops on ceramics or glass and then raised by 28% (the median by which the solid metals' calculated surface energies exceed their liquids' measured surface tensions), and were 0.76 J/m² too high on average, most of all on nitrides, SiC and diamond, and their differences were worse than predicting none (1.04 against 0.54 J/m²). The dipole is unchecked. Where two metals' barriers were calculated to differ by 0.65 eV or more, the measured difference was typically a third of that, so a ranking of metals is the calculation's, and may not hold in real contacts. The 25 electron barriers that were calculated at 0.6 eV or less, with 1.5 eV or more for holes, were 0.5 eV too low on average. About a fifth of the library was added after this comparison: most of its magnets, ordered alloys and semimetals, every crystal of over 24 atoms, and those with Pr, Nd or a noble gas. Eleven electron barriers with those metals, seven of them Cr's, were then 0.77 eV off, or 0.43 without Cr on BN, which was 2.2 eV too low. Three more were stopped unfinished.", "properties": {"electron barrier": {"bar": "missed, with an error in a change of substrate of 0.63 eV, against a bar of 0.40 and 1.31 for predicting no change", "least_change_taken_as_resolved": "0.65 eV"}, "hole barrier": {"bar": "missed, with an error in a change of substrate of 0.80 eV, against a bar of 0.40 and 1.71 for predicting no change", "least_change_taken_as_resolved": "0.8 eV"}}, "failed": {"a barrier's change between two metals on one substrate": "an error of 0.44 eV, against a bar of 0.40 and 0.38 for predicting no change", "work of separation": "an error in a change of 1.04 J/m², against a bar of 0.45 and 0.54 for predicting no change"}}, "known_limit": "Against measurements of liquid metals on crystals with a gap, this method's works of separation did worse than predicting no change. They are those of ideal, clean faces, and can be many times the measured ones, above all on diamond, SiC and nitrides. Our DFT code often warns that a k-mesh, which is shifted off Γ, lacks the crystal's symmetry. For 107 bulk crystals with that warning, the HSE06 gaps were within 0.1 eV of VASP's. Its effect on the slabs is untested.", "warnings": ["Cr₂AlC is taken to have no magnetic order, and so has no spin here, whether or not r²SCAN would give it a moment.", "Nothing tests how far the two crystals would react in time, or whether this interface could be grown. Other faces, endings or oxygen contents can give very different values."], "caution": "Some of these results are doubtful; see the notes after them.", "substrate": {"formula": "Ca4Bi2O", "space_group": "I4/mmm", "lattice_lengths_A": [4.722, 4.722, 16.466], "face": "(001)", "cells_in_the_ending": 1, "outer_planes_before_relaxing": "Ca, Bi at 0.4 Å, Ca₂O at 2.7 Å", "on_the_relaxed_bare_face": "each element's outermost atom lies at a depth of 0.0 Å for Ca, 0.2 Å for Bi and 2.5 Å for O", "hse06_gap_eV": 0.92, "r2scan_rvv10_gap_without_spin_orbit_coupling_eV": 1.15, "spin_orbit_coupling_included": true, "bare_ionisation_energy_eV": 3.53, "bare_electron_affinity_eV": 2.6}, "film": {"formula": "Cr2AlC", "space_group": "P6_3/mmc", "lattice_lengths_A": [2.824, 2.824, 12.603], "face": "(0001)", "cells_in_the_ending": 1, "outer_planes_before_relaxing": "Cr, C at 1.1 Å, Cr at 2.1 Å", "on_the_relaxed_bare_face": "each element's outermost atom lies at a depth of 0.0 Å for Cr, 1.0 Å for C and 4.2 Å for Al", "note": "The lattice lengths are the unstrained crystal's, and the bare levels the strained film's.", "bare_work_function_eV": 4.76}, "fit": "10 cells of Cr₂AlC(0001) on 3 of Ca₄Bi₂O(001), with [1-100] along [010], in 66.9 Å² and 143 atoms; the film is strained by +0.3% and −3.5% in the plane and +0.8% along its normal", "values": {"electron_barrier_eV": -0.06, "hole_barrier_eV": 0.98, "work_of_separation_J_per_m2": 1.68, "shortest_distance_across_A": 2.85, "interface_dipole_eV": 2.22}, "standard_errors": {"electron_barrier_eV": 0.2, "hole_barrier_eV": 0.2, "interface_dipole_eV": 0.2}, "definitions": {"electron_barrier_eV": "The substrate's conduction edge less the Fermi level.", "hole_barrier_eV": "The Fermi level less the substrate's valence edge.", "work_of_separation_J_per_m2": "The energy to part the interface into two relaxed slabs, with the film still strained.", "shortest_distance_across_A": "The shortest distance between an atom of the substrate and one of the film.", "interface_dipole_eV": "How far joining raises the film's levels against the substrate's, from where a common vacuum level puts them.", "standard_errors": "Rough allowances for tied endings, a field in a slab, charge in r²SCAN's bands or a semimetal's gap on the k-mesh. They aren't statistical, and leave out the method's own error."}, "search": ["the learned potential PET-MAD, with D3's dispersion, relaxed 32 placings of 2 pairs of endings, and has a work of separation of 1.66 J/m² for this one", "Ca₄Bi₂O ends, before relaxing and in one cell of its face, in Ca, Bi at 0.4 Å, Ca₂O at 2.7 Å", "Cr₂AlC ends, before relaxing and in one cell of its face, in Cr, C at 1.1 Å, Cr at 2.1 Å"], "other_endings": ["in the same DFT with Cr₂AlC ending in Al, Cr at 2.1 Å, which ranks 0.81 J/m² behind: electron barrier 0.51 eV, hole barrier 0.42 eV, dipole +1.36 eV and work of separation 0.82 J/m², with a bare work function of 4.47 eV for Cr₂AlC and Al–Ca nearest across (its joined cell's furthest atom, of Ca, moved 0.14 Å)"], "bonding": "shortest distance across 2.85 Å (Cr–Ca, the film's atom first); contacts within 1.17 times their covalent radii and 0.7 Å of both atoms' shortest: Cr–Ca 15.0 per nm² at 2.85–3.56 Å, Cr–Bi 12.0 per nm² at 2.87–3.29 Å", "structure": {"cell_A": [[4.722, 0.0, 0.0], [0.0, 14.165, 0.0], [0.0, 0.0, 48.0]], "symbols": "Ca Bi Ca Ca O Bi Ca Ca Bi Ca Ca O Bi Ca Ca Bi Ca Ca O Bi Ca Ca Bi Ca Ca O Bi Ca Ca Bi Ca Ca O Bi Ca Ca Bi Ca Ca O Bi Ca Ca Bi Ca Ca O Bi Ca Ca Bi Ca Ca O Bi Ca Ca Bi Ca Ca O Bi Ca Al Cr C Cr Al Cr C Cr Al Cr C Cr Al Cr C Cr Al Cr C Cr Al Cr C Cr Al Cr C Cr Al Cr C Cr Al Cr C Cr Al Cr C Cr Al Cr C Cr Al Cr C Cr Al Cr C Cr Al Cr C Cr Al Cr C Cr Al Cr C Cr Al Cr C Cr Al Cr C Cr Al Cr C Cr Al Cr C Cr", "substrate_atoms": 63, "positions_from_the_learned_potential_A": [[4.72, 0.0, 6.65], [2.36, 2.36, 6.79], [2.36, 14.16, 9.17], [4.72, 2.36, 9.17], [4.72, 14.16, 9.11], [2.36, 2.36, 11.49], [0.0, 0.0, 11.86], [2.36, 2.36, 14.72], [0.0, 0.0, 15.09], [0.0, 2.36, 17.41], [2.36, 0.0, 17.41], [2.36, 2.36, 17.41], [0.0, 0.0, 19.72], [2.36, 2.36, 20.09], [0.0, 0.0, 22.95], [2.36, 2.36, 23.32], [2.36, 14.16, 25.58], [0.01, 2.36, 25.58], [0.01, 0.0, 25.63], [2.28, 2.39, 28.1], [4.71, 4.73, 28.08], [4.72, 4.72, 6.65], [2.36, 7.08, 6.79], [2.36, 4.72, 9.17], [4.72, 7.08, 9.17], [4.72, 4.72, 9.11], [2.36, 7.08, 11.49], [0.0, 4.72, 11.86], [2.36, 7.08, 14.72], [0.0, 4.72, 15.09], [0.0, 7.08, 17.41], [2.36, 4.72, 17.41], [2.36, 7.08, 17.41], [0.0, 4.72, 19.72], [2.36, 7.08, 20.09], [0.0, 4.72, 22.95], [2.36, 7.08, 23.32], [2.36, 4.72, 25.57], [4.72, 7.09, 25.58], [0.0, 4.72, 25.61], [2.45, 7.09, 28.06], [4.72, 9.45, 28.09], [4.72, 9.44, 6.65], [2.36, 11.8, 6.79], [2.36, 9.44, 9.17], [4.72, 11.8, 9.17], [4.72, 9.44, 9.11], [2.36, 11.8, 11.49], [0.0, 9.44, 11.86], [2.36, 11.8, 14.72], [0.0, 9.44, 15.09], [0.0, 11.8, 17.41], [2.36, 9.44, 17.41], [2.36, 11.8, 17.41], [0.0, 9.44, 19.72], [2.36, 11.8, 20.09], [0.0, 9.44, 22.95], [2.36, 11.8, 23.32], [2.35, 9.44, 25.57], [0.0, 11.8, 25.58], [4.71, 9.44, 25.61], [2.36, 11.77, 28.07], [4.71, 14.15, 28.1], [2.03, 13.92, 41.35], [1.25, 1.16, 39.17], [0.47, 13.91, 38.1], [2.06, 13.91, 37.0], [1.29, 1.17, 34.9], [2.06, 13.92, 32.82], [0.48, 13.92, 31.71], [1.29, 1.16, 30.62], [2.03, 2.58, 41.35], [1.25, 4.0, 39.17], [0.47, 2.58, 38.1], [2.06, 2.58, 37.0], [1.29, 4.0, 34.9], [2.07, 2.58, 32.79], [0.49, 2.58, 31.67], [1.29, 3.98, 30.62], [4.39, 1.17, 41.35], [3.61, 2.58, 39.17], [2.83, 1.16, 38.1], [4.42, 1.16, 37.0], [3.65, 2.58, 34.9], [4.44, 1.18, 32.79], [2.85, 1.17, 31.71], [3.61, 2.58, 30.61], [2.03, 5.42, 41.35], [1.25, 6.83, 39.17], [0.47, 5.41, 38.1], [2.06, 5.41, 37.0], [1.28, 6.83, 34.89], [2.05, 5.41, 32.8], [0.47, 5.41, 31.67], [1.25, 6.83, 30.6], [4.39, 4.0, 41.35], [3.61, 5.41, 39.17], [2.83, 4.0, 38.1], [4.42, 4.0, 37.0], [3.65, 5.41, 34.89], [4.43, 3.99, 32.78], [2.85, 4.0, 31.69], [3.59, 5.45, 30.64], [2.03, 8.25, 41.35], [1.25, 9.66, 39.17], [0.47, 8.25, 38.1], [2.06, 8.25, 37.0], [1.28, 9.66, 34.9], [2.05, 8.25, 32.8], [0.46, 8.25, 31.66], [1.27, 9.68, 30.66], [4.39, 6.83, 41.35], [3.61, 8.25, 39.17], [2.83, 6.83, 38.1], [4.42, 6.83, 37.0], [3.65, 8.25, 34.89], [4.43, 6.84, 32.79], [2.82, 6.84, 31.72], [3.58, 8.23, 30.61], [2.03, 11.08, 41.35], [1.25, 12.5, 39.17], [0.47, 11.08, 38.1], [2.06, 11.08, 37.0], [1.29, 12.49, 34.9], [2.06, 11.08, 32.81], [0.47, 11.09, 31.68], [1.27, 12.51, 30.62], [4.39, 9.67, 41.35], [3.61, 11.08, 39.17], [2.83, 9.66, 38.1], [4.42, 9.66, 37.0], [3.65, 11.08, 34.9], [4.41, 9.66, 32.78], [2.85, 9.67, 31.68], [3.59, 11.1, 30.61], [4.39, 12.5, 41.35], [3.61, 13.91, 39.17], [2.83, 12.5, 38.1], [4.42, 12.49, 37.0], [3.65, 13.92, 34.9], [4.44, 12.48, 32.8], [2.83, 12.49, 31.73], [3.61, 13.9, 30.7]], "relaxed_positions_A": [[4.72, 0.0, 6.65], [2.36, 2.36, 6.79], [2.36, 14.16, 9.17], [4.72, 2.36, 9.17], [4.72, 14.16, 9.11], [2.36, 2.36, 11.49], [0.0, 0.0, 11.86], [2.36, 2.36, 14.72], [0.0, 0.0, 15.09], [0.0, 2.36, 17.41], [2.36, 0.0, 17.41], [2.36, 2.36, 17.41], [0.0, 0.0, 19.72], [2.36, 2.36, 20.09], [0.0, 0.0, 22.95], [2.36, 2.36, 23.32], [2.37, 14.16, 25.59], [0.0, 2.36, 25.59], [0.01, 0.0, 25.52], [2.3, 2.37, 28.05], [4.7, 4.69, 28.12], [4.72, 4.72, 6.65], [2.36, 7.08, 6.79], [2.36, 4.72, 9.17], [4.72, 7.08, 9.17], [4.72, 4.72, 9.11], [2.36, 7.08, 11.49], [0.0, 4.72, 11.86], [2.36, 7.08, 14.72], [0.0, 4.72, 15.09], [0.0, 7.08, 17.41], [2.36, 4.72, 17.41], [2.36, 7.08, 17.41], [0.0, 4.72, 19.72], [2.36, 7.08, 20.09], [0.0, 4.72, 22.95], [2.36, 7.08, 23.32], [2.36, 4.72, 25.59], [4.72, 7.09, 25.61], [0.0, 4.72, 25.53], [2.44, 7.08, 28.04], [4.7, 9.47, 28.14], [4.72, 9.44, 6.65], [2.36, 11.8, 6.79], [2.36, 9.44, 9.17], [4.72, 11.8, 9.17], [4.72, 9.44, 9.11], [2.36, 11.8, 11.49], [0.0, 9.44, 11.86], [2.36, 11.8, 14.72], [0.0, 9.44, 15.09], [0.0, 11.8, 17.41], [2.36, 9.44, 17.41], [2.36, 11.8, 17.41], [0.0, 9.44, 19.72], [2.36, 11.8, 20.09], [0.0, 9.44, 22.95], [2.36, 11.8, 23.32], [2.35, 9.44, 25.58], [-0.0, 11.8, 25.6], [4.71, 9.44, 25.51], [2.36, 11.79, 28.01], [4.72, 14.16, 28.13], [2.03, 13.92, 41.35], [1.25, 1.17, 39.17], [0.47, 13.92, 38.09], [2.06, 13.92, 37.0], [1.29, 1.18, 34.91], [2.04, 13.92, 32.83], [0.49, 13.92, 31.69], [1.31, 1.19, 30.65], [2.03, 2.59, 41.35], [1.25, 4.0, 39.17], [0.47, 2.59, 38.09], [2.06, 2.59, 37.0], [1.29, 4.0, 34.91], [2.05, 2.59, 32.81], [0.47, 2.59, 31.67], [1.31, 3.97, 30.65], [4.4, 1.17, 41.35], [3.61, 2.59, 39.17], [2.83, 1.17, 38.09], [4.42, 1.17, 37.0], [3.66, 2.59, 34.9], [4.43, 1.18, 32.8], [2.85, 1.18, 31.75], [3.59, 2.58, 30.64], [2.03, 5.42, 41.35], [1.25, 6.84, 39.17], [0.47, 5.42, 38.09], [2.06, 5.42, 37.0], [1.29, 6.84, 34.9], [2.04, 5.41, 32.81], [0.48, 5.41, 31.66], [1.27, 6.84, 30.65], [4.4, 4.01, 41.35], [3.61, 5.42, 39.17], [2.83, 4.01, 38.09], [4.42, 4.0, 37.0], [3.66, 5.42, 34.9], [4.43, 4.0, 32.78], [2.86, 4.01, 31.71], [3.57, 5.47, 30.68], [2.03, 8.26, 41.35], [1.25, 9.67, 39.17], [0.47, 8.26, 38.09], [2.06, 8.25, 37.0], [1.29, 9.67, 34.91], [2.03, 8.26, 32.82], [0.46, 8.26, 31.67], [1.29, 9.68, 30.69], [4.4, 6.84, 41.35], [3.61, 8.25, 39.17], [2.83, 6.84, 38.09], [4.42, 6.84, 37.0], [3.66, 8.25, 34.9], [4.42, 6.84, 32.8], [2.81, 6.85, 31.77], [3.57, 8.22, 30.66], [2.03, 11.09, 41.35], [1.25, 12.5, 39.17], [0.47, 11.09, 38.09], [2.06, 11.09, 37.0], [1.29, 12.5, 34.91], [2.04, 11.08, 32.82], [0.46, 11.09, 31.67], [1.29, 12.5, 30.65], [4.4, 9.67, 41.35], [3.61, 11.09, 39.17], [2.83, 9.67, 38.09], [4.42, 9.67, 37.0], [3.66, 11.08, 34.9], [4.42, 9.67, 32.8], [2.86, 9.67, 31.72], [3.57, 11.1, 30.65], [4.4, 12.51, 41.35], [3.61, 13.92, 39.17], [2.83, 12.5, 38.09], [4.42, 12.5, 37.0], [3.66, 13.92, 34.9], [4.43, 12.5, 32.81], [2.83, 12.49, 31.77], [3.58, 13.9, 30.73]], "largest_force_eV_per_A": 0.047}, "notes_on_the_results": {"warnings": ["The Fermi level has reached r²SCAN's own conduction band, whose carriers hold it back, so the barriers are less sure. The edges are read just behind the relaxed atoms.", "A negative barrier's size isn't reliable, since the edges were corrected after the charge had settled, and the k-mesh misses the band's extremum. It means that there is little or no barrier, and that the other is about the gap."]}, "run_times": ["structure search with the learned potential PET-MAD and D3 (143 atoms): 131 s on 16 vCPUs (AMD EPYC).", "r²SCAN+rVV10 potentials and edges of a bulk crystal in our DFT code (7 atoms): 9 s on 16 vCPUs (Intel Xeon).", "HSE06 band edges of a bulk crystal in our DFT code (7 atoms): 7 s on 16 vCPUs (AMD EPYC).", "r²SCAN+rVV10 relaxation of a slab in our DFT code, 5 runs (63 to 143 atoms): 69 to 758 s each on 16 vCPUs (AMD EPYC, Intel Xeon).", "r²SCAN+rVV10 single point of a slab in our DFT code, 5 runs (63 to 143 atoms): 31 to 732 s each on 16 vCPUs (AMD EPYC, Intel Xeon)."]}